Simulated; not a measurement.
{"material": "Pm-3m LaPb₃(110) on P4/nmm LaCuOSe(100)", "family": "metals on semiconductors and insulators", "design": {"substrate": "LaCuOSe", "film": "LaPb3", "fit": 1}, "method": "One abrupt interface between two stoichiometric slabs in vacuum, at 0 K, with the film strained to the substrate. Indices are on the axes of each space group's standard setting. Each crystal was relaxed beforehand in r²SCAN+rVV10 in VASP. The learned potential PET-MAD ranked its faces and endings, and with D3 chose the arrangement, and but for magnetic metals and some other magnets set the film's thinning and inner displacements and each slab's far face, which DFT holds as they are. r²SCAN+rVV10 in our DFT code (PAW, 480 eV, dipole correction) relaxed up to 6 Å on each side of the interface, and the same atoms of each slab alone, for up to three pairs of endings. The values are those of the pair with the highest work of separation less the cost of its two cuts, which is the potential's less what the bare slabs gain in DFT. Band edges are those of the unstrained bulk crystals in HSE06, plus any spin–orbit shift from r²SCAN in VASP, lined up by the atoms' potentials in each slab's middle, and followed to the interface along any field there.", "check_against_measurements": {"summary": "The barriers were compared with published measurements on 249 pairs, whatever face was measured and with a pair's two barriers related by its measured gap, and were 0.45 eV off for electrons and 0.53 for holes (root mean square), with the largest misses on wide gaps. Their differences between two substrates under one metal beat predicting none, though for electrons only narrowly without the gaps of over 5 eV, but those between two metals on one substrate didn't: they were 0.44 eV off against 0.38, though 70% of those measured at 0.2 eV or more had the right sign. The works were compared with those of 62 pairs, mostly from liquid drops on ceramics or glass and then raised by 28% (the median by which the solid metals' calculated surface energies exceed their liquids' measured surface tensions), and were 0.76 J/m² too high on average, most of all on nitrides, SiC and diamond, and their differences were worse than predicting none (1.04 against 0.54 J/m²). The dipole is unchecked. Where two metals' barriers were calculated to differ by 0.65 eV or more, the measured difference was typically a third of that, so a ranking of metals is the calculation's, and may not hold in real contacts. The 25 electron barriers that were calculated at 0.6 eV or less, with 1.5 eV or more for holes, were 0.5 eV too low on average. About a fifth of the library was added after this comparison: most of its magnets, ordered alloys and semimetals, every crystal of over 24 atoms, and those with Pr, Nd or a noble gas. Eleven electron barriers with those metals, seven of them Cr's, were then 0.77 eV off, or 0.43 without Cr on BN, which was 2.2 eV too low. Three more were stopped unfinished.", "properties": {"electron barrier": {"bar": "missed, with an error in a change of substrate of 0.63 eV, against a bar of 0.40 and 1.31 for predicting no change", "least_change_taken_as_resolved": "0.65 eV"}, "hole barrier": {"bar": "missed, with an error in a change of substrate of 0.80 eV, against a bar of 0.40 and 1.71 for predicting no change", "least_change_taken_as_resolved": "0.8 eV"}}, "failed": {"a barrier's change between two metals on one substrate": "an error of 0.44 eV, against a bar of 0.40 and 0.38 for predicting no change", "work of separation": "an error in a change of 1.04 J/m², against a bar of 0.45 and 0.54 for predicting no change"}}, "known_limit": "Against measurements of liquid metals on crystals with a gap, this method's works of separation did worse than predicting no change. They are those of ideal, clean faces, and can be many times the measured ones, above all on diamond, SiC and nitrides.", "warnings": ["Nothing tests how far the two crystals would react in time, or whether this interface could be grown. Other faces, endings or oxygen contents can give very different values."], "caution": "Some of these results are doubtful; see the notes after them.", "substrate": {"formula": "LaCuOSe", "space_group": "P4/nmm", "lattice_lengths_A": [4.043, 4.043, 8.748], "face": "(100)", "cells_in_the_ending": 1, "outer_planes_before_relaxing": "LaCuOSe, LaCuOSe at 2.0 Å", "on_the_relaxed_bare_face": "each element's outermost atom lies at a depth of 0.0 Å for Se, 0.0 Å for O, 0.2 Å for La and 0.7 Å for Cu", "hse06_gap_eV": 2.62, "r2scan_rvv10_gap_without_spin_orbit_coupling_eV": 1.82, "spin_orbit_coupling_included": true, "bare_ionisation_energy_eV": 4.31, "bare_electron_affinity_eV": 1.68}, "film": {"formula": "LaPb3", "space_group": "Pm-3m", "lattice_lengths_A": [4.921, 4.921, 4.921], "face": "(110)", "cells_in_the_ending": 1, "outer_planes_before_relaxing": "LaPb, Pb₂ at 1.7 Å", "on_the_relaxed_bare_face": "each element's outermost atom lies at a depth of 0.0 Å for Pb and 0.4 Å for La", "note": "The lattice lengths are the unstrained crystal's, and the bare levels the strained film's.", "bare_work_function_eV": 3.27}, "fit": "3 cells of LaPb₃(110) on 3 of LaCuOSe(100), with [1-11] along [001], in 106.1 Å² and 156 atoms; the film is strained by +2.6% and +0.6% in the plane and −1.1% along its normal", "values": {"electron_barrier_eV": 1.09, "hole_barrier_eV": 1.53, "work_of_separation_J_per_m2": 0.93, "shortest_distance_across_A": 2.34, "interface_dipole_eV": 0.5}, "standard_errors": {}, "definitions": {"electron_barrier_eV": "The substrate's conduction edge less the Fermi level.", "hole_barrier_eV": "The Fermi level less the substrate's valence edge.", "work_of_separation_J_per_m2": "The energy to part the interface into two relaxed slabs, with the film still strained.", "shortest_distance_across_A": "The shortest distance between an atom of the substrate and one of the film.", "interface_dipole_eV": "How far joining raises the film's levels against the substrate's, from where a common vacuum level puts them."}, "search": ["the learned potential PET-MAD, with D3's dispersion, relaxed 32 placings of 3 pairs of endings, and has a work of separation of 1.00 J/m² for this one", "LaCuOSe ends, before relaxing and in one cell of its face, in LaCuOSe, LaCuOSe at 2.0 Å", "LaPb₃ ends, before relaxing and in one cell of its face, in LaPb, Pb₂ at 1.7 Å"], "other_endings": ["in the same DFT with LaPb₃ ending in Pb, LaPb at 1.7 Å (the cut goes through a plane of Pb₂, and leaves it partly filled, with Pb), which ranks 0.23 J/m² behind: electron barrier 1.38 eV, hole barrier 1.24 eV, dipole +0.69 eV and work of separation 0.72 J/m², with a bare work function of 3.75 eV for LaPb₃ and La–O nearest across (its joined cell's furthest atom, of Pb, moved 2.80 Å; less sure, for a rearranged joined cell and a rearranged bare slab)", "in the same DFT with LaPb₃ ending in Pb₂, LaPb at 1.7 Å, which ranks 0.32 J/m² behind: electron barrier 1.72 eV, hole barrier 0.90 eV, dipole +0.56 eV and work of separation 0.60 J/m², with a bare work function of 3.96 eV for LaPb₃ and Pb–O nearest across (its joined cell's furthest atom, of Cu, moved 0.60 Å)"], "bonding": "shortest distance across 2.34 Å (La–O, the film's atom first); contacts within 1.17 times their covalent radii and 0.7 Å of both atoms' shortest: La–O 1.9 per nm² at 2.34 Å, Pb–Cu 2.8 per nm² at 2.72–2.86 Å, La–Cu 0.9 per nm² at 3.16 Å, La–Se 1.9 per nm² at 3.17–3.41 Å, Pb–La 1.9 per nm² at 3.19–3.67 Å", "structure": {"cell_A": [[0.0, 8.748, 0.0], [-12.128, 0.0, 0.0], [0.0, 0.0, 44.8]], "symbols": "La Cu O Se La Cu O Se La Cu O Se La Cu O Se La Cu O Se La Cu O Se La Cu O Se La Cu O Se La Cu O Se La Cu O Se La Cu O Se La Cu O Se La Cu O Se La Cu O Se La Cu O Se La Cu O Se La Cu O Se La Cu O Se La Cu O Se La Cu O Se La Cu O Se La Cu O Se La Cu O Se La Cu O Se La Cu O Se La Cu O Se La Cu O Se Pb Pb La Pb Pb Pb La Pb Pb Pb La Pb Pb Pb La Pb Pb Pb La Pb Pb Pb La Pb Pb Pb La Pb Pb Pb La Pb Pb Pb La Pb Pb Pb La Pb Pb Pb La Pb Pb Pb La Pb", "substrate_atoms": 108, "positions_from_the_learned_potential_A": [[-6.06, 2.94, 7.32], [-8.08, 8.45, 7.66], [-8.08, 3.96, 7.14], [-6.06, 7.38, 7.07], [-8.08, 5.52, 9.0], [-6.06, 8.58, 9.26], [-6.06, 4.32, 9.1], [-8.08, 1.45, 9.31], [-6.06, 3.16, 11.23], [-8.08, 8.65, 11.25], [-8.08, 4.39, 11.15], [-6.06, 7.19, 11.23], [-8.09, 5.61, 13.21], [-6.06, 0.0, 13.21], [-6.06, 4.37, 13.21], [-8.09, 1.47, 13.21], [-6.06, 3.14, 15.24], [-8.09, 0.0, 15.24], [-8.09, 4.37, 15.24], [-6.06, 7.28, 15.24], [-8.09, 5.61, 17.26], [-6.06, 0.0, 17.26], [-6.06, 4.37, 17.26], [-8.09, 1.47, 17.26], [-6.06, 3.15, 19.21], [-8.1, 8.61, 19.13], [-8.12, 4.38, 19.34], [-6.06, 7.19, 19.28], [-8.1, 5.51, 21.44], [-5.97, 8.55, 21.27], [-6.02, 4.39, 21.28], [-8.02, 1.43, 21.06], [-6.06, 2.91, 23.04], [-8.04, 8.65, 22.84], [-8.04, 3.97, 23.17], [-6.07, 7.42, 23.51], [-2.02, 2.94, 7.32], [-4.04, 8.45, 7.66], [-4.04, 3.96, 7.14], [-2.02, 7.38, 7.07], [-4.04, 5.52, 9.0], [-2.01, 8.58, 9.26], [-2.02, 4.32, 9.1], [-4.04, 1.45, 9.31], [-2.02, 3.16, 11.23], [-4.04, 8.65, 11.25], [-4.04, 4.39, 11.15], [-2.02, 7.19, 11.23], [-4.04, 5.61, 13.21], [-2.02, 0.0, 13.21], [-2.02, 4.37, 13.21], [-4.04, 1.47, 13.21], [-2.02, 3.14, 15.24], [-4.04, 0.0, 15.24], [-4.04, 4.37, 15.24], [-2.02, 7.28, 15.24], [-4.04, 5.61, 17.26], [-2.02, 0.0, 17.26], [-2.02, 4.37, 17.26], [-4.04, 1.47, 17.26], [-2.01, 3.1, 19.22], [-4.06, 8.67, 19.17], [-4.01, 4.35, 19.3], [-2.01, 7.24, 19.31], [-4.02, 5.59, 21.3], [-2.03, 8.56, 21.42], [-1.98, 4.28, 21.33], [-4.01, 1.32, 21.3], [-2.11, 2.91, 23.17], [-3.89, 8.68, 23.41], [-4.09, 4.3, 23.51], [-1.96, 6.9, 23.32], [-10.11, 2.94, 7.32], [-12.12, 8.45, 7.66], [-12.13, 3.96, 7.14], [-10.1, 7.38, 7.07], [-12.13, 5.52, 9.0], [-10.1, 8.58, 9.26], [-10.11, 4.32, 9.1], [-12.12, 1.45, 9.31], [-10.11, 3.16, 11.23], [-12.12, 8.65, 11.25], [-12.13, 4.39, 11.15], [-10.1, 7.19, 11.23], [0.0, 5.61, 13.21], [-10.11, 0.0, 13.21], [-10.11, 4.37, 13.21], [0.0, 1.47, 13.21], [-10.11, 3.14, 15.24], [0.0, 0.0, 15.24], [0.0, 4.37, 15.24], [-10.11, 7.28, 15.24], [0.0, 5.61, 17.26], [-10.11, 0.0, 17.26], [-10.11, 4.37, 17.26], [0.0, 1.47, 17.26], [-10.12, 3.14, 19.24], [-12.1, 8.72, 19.22], [-0.0, 4.37, 19.29], [-10.12, 7.18, 19.3], [-0.02, 5.63, 21.25], [-10.13, 8.64, 21.21], [-10.22, 4.33, 21.43], [-0.06, 1.35, 21.3], [-10.01, 2.82, 23.16], [-0.31, 8.74, 23.49], [-0.03, 3.4, 23.99], [-10.14, 7.81, 23.55], [-5.1, 8.46, 37.73], [-2.97, 2.81, 37.72], [-2.02, 8.55, 36.02], [-4.04, 5.63, 36.33], [-3.01, 2.72, 34.4], [-5.05, 8.54, 34.4], [-4.04, 5.63, 32.67], [-2.02, 8.54, 32.67], [-5.05, 8.54, 30.95], [-3.03, 2.71, 30.95], [-2.02, 8.6, 29.12], [-3.97, 5.68, 29.19], [-3.16, 2.95, 27.42], [-5.03, 8.52, 27.55], [-4.06, 5.76, 25.3], [-2.32, 0.35, 25.67], [-9.15, 2.62, 37.73], [-7.01, 5.73, 37.72], [-6.06, 2.72, 36.02], [-8.08, 8.55, 36.33], [-7.06, 5.64, 34.4], [-9.1, 2.71, 34.4], [-8.08, 8.54, 32.67], [-6.06, 2.71, 32.67], [-9.09, 2.71, 30.95], [-7.07, 5.63, 30.95], [-6.04, 2.72, 29.44], [-8.09, 8.45, 29.29], [-6.98, 5.45, 27.5], [-9.04, 2.59, 27.52], [-8.05, 8.26, 25.92], [-6.15, 2.49, 26.21], [-1.06, 5.54, 37.73], [-11.05, 8.64, 37.72], [-10.1, 5.63, 36.02], [-12.12, 2.72, 36.33], [-11.1, 8.56, 34.4], [-1.01, 5.62, 34.4], [-12.13, 2.71, 32.67], [-10.1, 5.63, 32.67], [-1.01, 5.63, 30.95], [-11.12, 8.54, 30.95], [-10.14, 5.57, 29.32], [-0.06, 2.75, 29.41], [-11.09, 8.43, 27.51], [-1.03, 5.81, 27.38], [-12.12, 2.78, 26.18], [-9.81, 5.33, 25.89]], "relaxed_positions_A": [[-6.06, 2.94, 7.32], [-8.08, 8.45, 7.66], [-8.08, 3.96, 7.14], [-6.06, 7.38, 7.07], [-8.08, 5.52, 9.0], [-6.06, 8.58, 9.26], [-6.06, 4.32, 9.1], [-8.08, 1.45, 9.31], [-6.06, 3.16, 11.23], [-8.08, 8.65, 11.25], [-8.08, 4.39, 11.15], [-6.06, 7.19, 11.23], [-8.09, 5.61, 13.21], [-6.06, 0.0, 13.21], [-6.06, 4.37, 13.21], [-8.09, 1.47, 13.21], [-6.06, 3.14, 15.24], [-8.09, 0.0, 15.24], [-8.09, 4.37, 15.24], [-6.06, 7.28, 15.24], [-8.09, 5.61, 17.26], [-6.06, 0.0, 17.26], [-6.06, 4.37, 17.26], [-8.09, 1.47, 17.26], [-6.04, 3.18, 19.26], [-8.1, 8.66, 19.2], [-8.1, 4.39, 19.34], [-6.06, 7.22, 19.26], [-8.09, 5.51, 21.48], [-5.93, 8.59, 21.27], [-5.99, 4.4, 21.31], [-8.02, 1.5, 21.08], [-6.01, 2.96, 23.13], [-8.0, 8.59, 22.76], [-8.02, 3.98, 23.19], [-6.03, 7.39, 23.43], [-2.02, 2.94, 7.32], [-4.04, 8.45, 7.66], [-4.04, 3.96, 7.14], [-2.02, 7.38, 7.07], [-4.04, 5.52, 9.0], [-2.01, 8.58, 9.26], [-2.02, 4.32, 9.1], [-4.04, 1.45, 9.31], [-2.02, 3.16, 11.23], [-4.04, 8.65, 11.25], [-4.04, 4.39, 11.15], [-2.02, 7.19, 11.23], [-4.04, 5.61, 13.21], [-2.02, 0.0, 13.21], [-2.02, 4.37, 13.21], [-4.04, 1.47, 13.21], [-2.02, 3.14, 15.24], [-4.04, 0.0, 15.24], [-4.04, 4.37, 15.24], [-2.02, 7.28, 15.24], [-4.04, 5.61, 17.26], [-2.02, 0.0, 17.26], [-2.02, 4.37, 17.26], [-4.04, 1.47, 17.26], [-2.0, 3.13, 19.28], [-4.06, 8.68, 19.2], [-4.01, 4.39, 19.31], [-2.02, 7.25, 19.27], [-3.99, 5.63, 21.37], [-1.96, 8.61, 21.42], [-1.98, 4.32, 21.37], [-4.0, 1.39, 21.23], [-2.11, 2.9, 23.21], [-3.86, 8.7, 23.34], [-4.07, 4.35, 23.58], [-1.9, 7.06, 23.31], [-10.11, 2.94, 7.32], [-12.12, 8.45, 7.66], [-12.13, 3.96, 7.14], [-10.1, 7.38, 7.07], [-12.13, 5.52, 9.0], [-10.1, 8.58, 9.26], [-10.11, 4.32, 9.1], [-12.12, 1.45, 9.31], [-10.11, 3.16, 11.23], [-12.12, 8.65, 11.25], [-12.13, 4.39, 11.15], [-10.1, 7.19, 11.23], [0.0, 5.61, 13.21], [-10.11, 0.0, 13.21], [-10.11, 4.37, 13.21], [0.0, 1.47, 13.21], [-10.11, 3.14, 15.24], [0.0, 0.0, 15.24], [0.0, 4.37, 15.24], [-10.11, 7.28, 15.24], [0.0, 5.61, 17.26], [-10.11, 0.0, 17.26], [-10.11, 4.37, 17.26], [0.0, 1.47, 17.26], [-10.13, 3.16, 19.29], [-12.11, 8.7, 19.25], [0.0, 4.43, 19.31], [-10.11, 7.2, 19.25], [0.0, 5.63, 21.34], [-10.15, 8.74, 21.13], [-10.21, 4.33, 21.46], [-0.04, 1.43, 21.2], [-9.99, 2.82, 23.24], [0.03, 8.55, 24.64], [-0.05, 3.43, 23.92], [-10.13, 7.67, 23.33], [-5.29, 8.47, 37.72], [-3.15, 2.82, 37.71], [-2.2, 8.56, 36.01], [-4.22, 5.65, 36.32], [-3.2, 2.74, 34.39], [-5.24, 8.55, 34.39], [-4.23, 5.64, 32.66], [-2.21, 8.56, 32.66], [-5.24, 8.56, 30.94], [-3.22, 2.73, 30.94], [-2.2, 8.59, 29.14], [-4.16, 5.66, 29.21], [-3.29, 2.93, 27.45], [-5.28, 8.48, 27.55], [-4.04, 5.8, 25.41], [-2.54, 0.39, 25.68], [-9.33, 2.64, 37.72], [-7.2, 5.74, 37.71], [-6.25, 2.73, 36.01], [-8.26, 8.56, 36.32], [-7.24, 5.65, 34.39], [-9.28, 2.72, 34.39], [-8.27, 8.56, 32.66], [-6.25, 2.73, 32.66], [-9.28, 2.73, 30.94], [-7.26, 5.64, 30.94], [-6.23, 2.72, 29.42], [-8.24, 8.4, 29.27], [-7.09, 5.42, 27.44], [-9.3, 2.53, 27.63], [-8.3, 8.15, 25.87], [-6.58, 2.33, 26.2], [-1.25, 5.55, 37.72], [-11.24, 8.66, 37.71], [-10.29, 5.64, 36.01], [-12.31, 2.73, 36.32], [-11.29, 8.57, 34.39], [-1.2, 5.63, 34.39], [-12.31, 2.73, 32.66], [-10.29, 5.64, 32.66], [-1.19, 5.64, 30.94], [-11.3, 8.56, 30.94], [-10.31, 5.62, 29.33], [-0.33, 2.79, 29.38], [-11.34, 8.44, 27.4], [-1.15, 5.74, 27.4], [-12.22, 2.77, 26.16], [-9.98, 5.25, 25.99]], "largest_force_eV_per_A": 0.06}, "notes_on_the_results": {"warnings": ["The joined cell has rearranged, moving an atom of Cu in LaCuOSe by 1.3 Å, and another search could end elsewhere.", "The crystals have begun to react or mix, and the values include that. These atoms have lost at least half of their shortest bonds to their own crystal, and are bonded to the other: 1 Cu of LaCuOSe (from Cu to Pb)."]}, "run_times": ["structure search with the learned potential PET-MAD and D3 (156 atoms): 317 s on 16 vCPUs (AMD EPYC).", "r²SCAN+rVV10 potentials and edges of a bulk crystal in our DFT code (8 atoms): 5 s on 16 vCPUs (AMD EPYC).", "HSE06 band edges of a bulk crystal in our DFT code (8 atoms): 14 s on 16 vCPUs (Intel Xeon).", "r²SCAN+rVV10 relaxation of a slab in our DFT code, 7 runs (48 to 156 atoms): 61 to 1,413 s each on 16 vCPUs (AMD EPYC).", "r²SCAN+rVV10 single point of a slab in our DFT code, 3 runs (156 atoms): 246 to 356 s each on 60 vCPUs (AMD EPYC, Intel Xeon).", "r²SCAN+rVV10 single point of a slab in our DFT code, 4 runs (48 to 108 atoms): 54 to 279 s each on 16 vCPUs (AMD EPYC, Intel Xeon)."]}